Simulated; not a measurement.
{"formula": "FrK2Sc(PO4)2", "space_group": "P-3m1", "property": "orbital make-up of the electronic states", "method": {"name": "r²SCAN, with Löwdin's projections of the states", "program": "our DFT code", "known_error": "In our tests on 61 crystals, our DFT code and VASP agreed within 0.05 eV on a centre and 1 point on a share nine times in ten, but another choice of orbitals often changes a share by 10 to 60% of itself, and typically moves a centre by 0.1 eV, or by 0.3 for an early metal's d and 0.7 for a metal's p."}, "notes": ["Our DFT code projects the states on free atoms' orbitals, made orthogonal by Löwdin's method, and our own script averages over energy, so counts and shares are approximate.", "A shell's centre is the mean energy of the middle 80% of its filled states, over all its element's atoms, and its marks are the means around their 10% and 90% points. Its count includes its share of the bonds, so a formally empty shell has one too.", "What a shell has below the lowest energy that is counted, as in the 2s bands of N, O and F, is left out, so its count can be short.", "Energies are from the valence-band top, and states are counted down to −12 eV, or −17 for K 3p. A shell may have gaps between its marks, so its centre is a mean and needn't be a level. Weight in a distant band can pull a mark far out, and the centre too.", "The shares of the highest filled and the lowest empty state are means over any states that are degenerate with them. Those within 0.3 eV can differ, since a flatter band nearby can outweigh that state.", "The rest of the states lies in shells that aren't named, such as most elements' outer s, or in no orbital, as between the atoms. Most metals' empty p shells aren't projected on, so their neighbours' counts and shares take in part of that weight.", "The d shell of Sc is wide enough to take in part of the neighbours' states, so its weight in the filled states can be too high.", "The values leave out spin–orbit coupling.", "The remaining notes are on the crystal's structure and ground state.", "Nearly all the compounds of Fr from which the hull is built are copies of like elements' compounds, so a missing competing phase is likelier than usual.", "The gap in r²SCAN is typically 20 to 30% too narrow, by our tests."], "values": {"filled_shells": {"K 3p": {"electrons_per_atom": 6.0, "centre_eV": -11.84, "lower_mark_eV": -11.9, "upper_mark_eV": -11.8}, "Sc 3d": {"electrons_per_atom": 1.2, "centre_eV": -3.67, "lower_mark_eV": -6.9, "upper_mark_eV": -1.1}, "P 3p": {"electrons_per_atom": 1.1, "centre_eV": -4.83, "lower_mark_eV": -5.8, "upper_mark_eV": -2.5}, "O 2p": {"electrons_per_atom": 5.1, "centre_eV": -2.53, "lower_mark_eV": -5.9, "upper_mark_eV": -0.3}}, "shares_within_0.3_eV_of_the_valence_band_top_percent": {"O 2p": 98, "the rest": 2}, "shares_within_0.3_eV_of_the_conduction_band_bottom_percent": {"Sc 3d": 87, "O 2p": 5, "P 3p": 4, "the rest": 4}, "shares_of_the_highest_filled_state_percent": {"O 2p": 98, "Sc 3d": 1, "the rest": 2}, "shares_of_the_lowest_empty_state_percent": {"Sc 3d": 85, "P 3p": 7, "O 2p": 3, "the rest": 6}}, "structure": {"cell": {"a": 5.515, "c": 7.974}, "sites": [["Fr", "1a", 0, 0, 0], ["K", "2d", "1/3", "2/3", 0.2548], ["Sc", "1b", 0, 0, 0.5], ["P", "2d", "1/3", "2/3", 0.7163], ["O", "2d", "1/3", "2/3", 0.9062], ["O", "6i", 0.1809, 0.8191, 0.6494]], "relaxed_in": "r²SCAN", "starting_structure": "a guess, made by putting other elements into another crystal's structure, with its cell estimated from like compounds, by learned potentials and a fit to DFT's volumes"}, "ground_state": {"method": "r²SCAN", "program": "our DFT code", "energy_above_hull_meV_per_atom": 0, "magnetic_order": "none"}, "notes_on_the_results": {"notes": ["The highest energy at which K 3p holds most of the states is −11.79 eV, and the next band begins 3.65 eV above that."]}, "run_times": {"this_property": ["Our DFT code, r²SCAN single point with density of states (14 atoms, 144 k-points, 1,008-point k-mesh for the density of states): 21 s on 16 vCPUs (Intel Xeon)."]}}